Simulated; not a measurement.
{"series": "The size of Pt on a site of Al in crystals with a gap, at the charge 0", "what_changes": "the host", "about": "These values are gathered from the members' own records, and the series may have further members that aren't given here. A pair of members is compared in the methods that have both. The methods disagree on it if two put it in opposite orders, each by more than any stated margin, and it's otherwise too close to tell if one is within that margin. Signs are counted likewise. A percentage is null where the mean size is within the margin. Agreement between methods doesn't show that they're right.", "quantities": [{"quantity": "the relaxation volume, in Å³", "methods_and_checks": ["Plane-wave PAW DFT, from supercells' stresses, with each method on its own lattice. Against measurements, and as a share of their mean size, HSE06 missed the volumes of 12 dopants in Si, Ge, GaAs and diamond by 20% on average, the pressure shifts of 16 levels in Si, Ge, GaAs and InP by 19%, and the traceless dipoles of 6 defects in Si and diamond by 26%, with every clear sign right. Most of those levels' shifts are largely the band's own. No other host was checked, and so no oxide or nitride."], "members": [{"member": "wurtzite AlN", "HSE06": 7.6, "DD-r²SCAN": 7.7, "r²SCAN": 7.9}, {"member": "α-Al2O3", "HSE06": 9.0, "DD-r²SCAN": 8.9, "r²SCAN": 9.4}], "agreement": {"margin": 0.7, "all methods": {"on_each_member's_sign": {"agree": 2, "disagree": 0}, "on_each_pair's_order": {"agree": 1, "disagree": 0}}, "DD-r²SCAN against HSE06": {"on_each_member's_sign": {"agree": 2, "disagree": 0}, "on_each_pair's_order": {"agree": 1, "disagree": 0}, "mean_difference": 0.0, "mean_absolute_difference_as_percent_of_the_mean_size": 1.2, "mean_absolute_difference_in_changes_between_members_as_percent_of_their_mean_size": 14.3}, "r²SCAN against HSE06": {"on_each_member's_sign": {"agree": 2, "disagree": 0}, "on_each_pair's_order": {"agree": 1, "disagree": 0}, "mean_difference": 0.35, "mean_absolute_difference_as_percent_of_the_mean_size": 4.2, "mean_absolute_difference_in_changes_between_members_as_percent_of_their_mean_size": 7.1}}}]}